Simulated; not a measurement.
{"property": "binding of a point defect to a dislocation", "host": "Mo", "host_structure": "bcc", "dislocation": "1/2⟨111⟩ edge dislocation", "burgers_vector": "1/2⟨111⟩, 2.71 Å long", "line": "⟨112⟩", "glide_plane": "{110}", "defect": "interstitial He", "series": ["Interstitials at the 1/2⟨111⟩ edge dislocation in Mo, by defect", "Interstitial He at the dislocations of Mo, by dislocation", "Interstitial He at the 1/2⟨111⟩ edge dislocation in bcc elements, by host"], "definition": "The defect's energy in the perfect crystal less that at its best place found at the core, each over the same cell without it, so that a positive value means attraction. The defect is defined by the atoms added and removed, and may take any shape.", "cell": "A periodic cell of 609 atoms, 7.7 Å long along the line, has two straight dislocations of opposite sign. Each lies 24 Å from the nearest other, and the cell was strained to cancel its mean normal stresses across the line, which leaves shear stresses of up to 0.1 GPa. One dislocation takes the defect.", "method": "Plane-wave PAW DFT in our DFT code, at 0 K, with no vibrations or spin–orbit coupling. Every run has a cutoff of 330 eV (the middle of its fade, and below the program's default for many elements) and Gaussian smearing of 0.25 eV. PBEsol relaxed the structures, at its own lattice. The values in r²SCAN and RPBE are single points on those, scaled to each one's own volume. Each supercell's energy follows our DFT code's search for lower electronic states, magnetic ones included. The reference is a perfect supercell of 216 atoms with the same length along the line. Forces are under 0.02 eV/Å, with the atoms over 11 Å across the line from the defect held, on a 1×1×2 k-mesh that is shifted by a quarter step. Half-shifted meshes of 2×2×8 and 3×3×8 in the two cells, run from the same moments with no new search, change PBEsol's binding by -0.02 eV, which is added to each method's value. They also decide between places within 0.08 eV.", "search": "At the core the learned potential PET-MAD made 88 relaxations, from unlike hollows and other places and from random leaps. DFT relaxed 4 structures: the lowest of those. The perfect crystal was searched likewise, with 3 in DFT.", "known_errors": "This kind of calculation narrowly missed its check against measurements. r²SCAN gave 9 of 13 bindings within a factor of 1.5 (median error 18%), while H in Al, N in Fe, O in Ta and Ag in Al were 36 to 70% too weak. Differences between like cases had 13 of 16 signs right, but a median error of 53%, where 50% was allowed. That covers only the hosts Al, Fe, Ni, Cu, Ag, Ta and W. In a test with embedded-atom potentials, this cell bound a vacancy 6% more strongly in W and 2% more strongly in Fe than a cell over twice as wide. In 5 DFT repeats, a line at least half as long again changed the binding by 0.015 eV (3%) on average. In 11 random cases, a search twice as wide and from another seed changed none by over 0.03 eV (3%). On nine bindings in Al, Cu, Mo and W, eight of them in smaller cells, r²SCAN in VASP differed by 0.012 eV (2%) on average, and by at most 0.035 eV (9%). On 27 in Al, Nb and Ta it differed by 0.029 eV (4%) on average, and most for Fe, whose moments differed too: by 0.12 eV (14%) in Ta, and by 0.23 eV in Nb, where our DFT code found no binding. In 58 tests of r²SCAN, PBEsol and RPBE on small cells, these settings gave forces within 0.5% of those at 600 eV with the default cores.", "binding_energy_eV": {"PBEsol": 2.18, "r²SCAN": 2.22, "RPBE": 2.23}, "agreement": "All find attraction. They span 0.05 eV, or 2% of their mean size.", "structures_in_PBEsol": {"about": "Of the main states. Atoms are given in Å from the guest, with z along the line, and at the core y normal to {110}. The crystal's nearest neighbours are 2.71 Å apart. An interstitial's clean site is the six nearest atoms of the clean cell. A Löwdin charge depends on its basis, and suits only a comparison of the two places.", "clean_core": {"atoms_unlike_the_crystal's_by_common_neighbour_analysis_in_7.67_ang_of_line": {"other": 12}}, "at_the_core": {"ang_from_the_core's_middle": 1.4, "side": "away from the extra half-plane (stretched)", "clean_site's_Voronoi_volume_percent_over_the_crystal's": 6.8, "nearest_atoms": "1 Mo at 1.77 Å", "host_atoms_that_moved_over_0.3_bonds": 0, "Lowdin_charge_e": 0.17, "moment_added_to_the_cell_muB": 0.0, "atoms": ["He 0.00 0.00 0.00", "Mo 1.72 0.31 -0.29", "Mo -2.20 0.32 -0.25", "Mo -1.04 -2.09 1.06", "Mo 0.60 -2.08 -1.50", "Mo 0.21 2.41 1.06", "Mo -1.09 0.31 2.41", "Mo 1.43 -2.06 1.09", "Mo 0.35 0.34 -2.83", "Mo -0.74 2.39 -1.50", "Mo -1.85 -1.99 -1.52", "Mo 2.49 0.35 2.38", "Mo 2.25 2.49 -1.53", "Mo -2.75 2.51 1.05", "Mo 3.09 -1.92 -1.48"]}, "in_the_perfect_crystal": {"nearest_atoms": "4 Mo at 1.89–1.94 Å", "host_atoms_that_moved_over_0.3_bonds": 0, "Lowdin_charge_e": 0.23, "moment_added_to_the_cell_muB": 0.0, "atoms": ["He 0.00 0.00 0.00", "Mo -1.46 -1.20 0.00", "Mo -0.45 1.24 -1.40", "Mo 1.53 -1.18 -0.01", "Mo 0.53 1.23 1.40", "Mo -2.24 1.14 1.27", "Mo -0.41 -1.10 2.56", "Mo 0.49 -1.10 -2.57", "Mo 2.31 1.14 -1.27", "Mo -2.23 -1.08 -2.57", "Mo -3.14 1.12 -1.27", "Mo -0.41 -3.31 -1.28", "Mo 0.48 -3.31 1.28", "Mo -1.32 3.35 0.00", "Mo 2.30 -1.08 2.56", "Mo 1.40 3.36 -0.01", "Mo 3.22 1.13 1.27"]}}, "run_times": ["PBEsol relaxation of the host alone in the dipole's cell, with a search for lower electronic states, in our DFT code (609 atoms): 185 s on one H200.", "a search of a defect's sites and shapes, with the learned potential PET-MAD, 2 runs (216 to 609 atoms): 149 to 518 s each on 16 vCPUs (AMD EPYC, Intel Xeon).", "PBEsol relaxation of the defect in the dipole's cell, with a search for lower electronic states, in our DFT code, 2 runs (610 atoms): 174 to 186 s each on one H200.", "PBEsol relaxation of the defect in the dipole's cell, with a search for lower electronic states, in our DFT code, 2 runs (610 atoms): 175 to 181 s each on one H100.", "PBEsol single point of the host alone in the dipole's cell, on a finer mesh, in our DFT code (609 atoms): 98 s on one H100.", "PBEsol single point of the defect in the dipole's cell, on a finer mesh, in our DFT code (610 atoms): 87 s on one H200.", "r²SCAN single point of the defect in the dipole's cell, with a search for lower electronic states, in our DFT code (610 atoms): 350 s on one H200.", "r²SCAN single point of the host alone in the dipole's cell, with a search for lower electronic states, in our DFT code (609 atoms): 339 s on one H100.", "RPBE single point of the defect in the dipole's cell, with a search for lower electronic states, in our DFT code (610 atoms): 149 s on one H200.", "RPBE single point of the host alone in the dipole's cell, with a search for lower electronic states, in our DFT code (609 atoms): 151 s on one H200.", "PBEsol relaxation of the host alone in the perfect supercell, with a search for lower electronic states, in our DFT code (216 atoms): 730 s on 16 vCPUs (AMD EPYC).", "PBEsol relaxation of the defect in the perfect supercell, with a search for lower electronic states, in our DFT code, 3 runs (217 atoms): 811 to 1,094 s each on 16 vCPUs (AMD EPYC).", "PBEsol single point of the host alone in the perfect supercell, on a finer mesh, in our DFT code (216 atoms): 25 s on one H200.", "PBEsol single point of the defect in the perfect supercell, on a finer mesh, in our DFT code (217 atoms): 25 s on one H200.", "r²SCAN single point of the defect in the perfect supercell, with a search for lower electronic states, in our DFT code (217 atoms): 1,331 s on 16 vCPUs (AMD EPYC).", "r²SCAN single point of the host alone in the perfect supercell, with a search for lower electronic states, in our DFT code (216 atoms): 1,361 s on 16 vCPUs (AMD EPYC).", "RPBE single point of the defect in the perfect supercell, with a search for lower electronic states, in our DFT code (217 atoms): 862 s on 16 vCPUs (AMD EPYC).", "RPBE single point of the host alone in the perfect supercell, with a search for lower electronic states, in our DFT code (216 atoms): 723 s on 16 vCPUs (AMD EPYC)."]}